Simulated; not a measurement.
{"material": "Fm-3m NbN(100) on I-42d AgAlSe₂(101)", "family": "metals on semiconductors and insulators", "design": {"substrate": "AgAlSe2", "film": "NbN", "fit": 1}, "method": "One abrupt interface between two stoichiometric slabs in vacuum, at 0 K, with the film strained to the substrate. Indices are on the axes of each space group's standard setting. Each crystal was relaxed beforehand in r²SCAN+rVV10 in VASP. The learned potential PET-MAD ranked its faces and endings, and with D3 chose the arrangement, and but for magnetic metals and some other magnets set the film's thinning and inner displacements and each slab's far face, which DFT holds as they are. r²SCAN+rVV10 in our DFT code (PAW, 480 eV, dipole correction) relaxed up to 6 Å on each side of the interface, and the same atoms of each slab alone, for up to three pairs of endings. The values are those of the pair with the highest work of separation less the cost of its two cuts, which is the potential's less what the bare slabs gain in DFT. Band edges are those of the unstrained bulk crystals in HSE06, plus any spin–orbit shift from r²SCAN in VASP, lined up by the atoms' potentials in each slab's middle, and followed to the interface along any field there.", "check_against_measurements": {"summary": "The barriers were compared with published measurements on 249 pairs, whatever face was measured and with a pair's two barriers related by its measured gap, and were 0.45 eV off for electrons and 0.53 for holes (root mean square), with the largest misses on wide gaps. Their differences between two substrates under one metal beat predicting none, though for electrons only narrowly without the gaps of over 5 eV, but those between two metals on one substrate didn't: they were 0.44 eV off against 0.38, though 70% of those measured at 0.2 eV or more had the right sign. The works were compared with those of 62 pairs, mostly from liquid drops on ceramics or glass and then raised by 28% (the median by which the solid metals' calculated surface energies exceed their liquids' measured surface tensions), and were 0.76 J/m² too high on average, most of all on nitrides, SiC and diamond, and their differences were worse than predicting none (1.04 against 0.54 J/m²). The dipole is unchecked. Where two metals' barriers were calculated to differ by 0.65 eV or more, the measured difference was typically a third of that, so a ranking of metals is the calculation's, and may not hold in real contacts. The 25 electron barriers that were calculated at 0.6 eV or less, with 1.5 eV or more for holes, were 0.5 eV too low on average. About a fifth of the library was added after this comparison: most of its magnets, ordered alloys and semimetals, every crystal of over 24 atoms, and those with Pr, Nd or a noble gas. Eleven electron barriers with those metals, seven of them Cr's, were then 0.77 eV off, or 0.43 without Cr on BN, which was 2.2 eV too low. Three more were stopped unfinished.", "properties": {"electron barrier": {"bar": "missed, with an error in a change of substrate of 0.63 eV, against a bar of 0.40 and 1.31 for predicting no change", "least_change_taken_as_resolved": "0.65 eV"}, "hole barrier": {"bar": "missed, with an error in a change of substrate of 0.80 eV, against a bar of 0.40 and 1.71 for predicting no change", "least_change_taken_as_resolved": "0.8 eV"}}, "failed": {"a barrier's change between two metals on one substrate": "an error of 0.44 eV, against a bar of 0.40 and 0.38 for predicting no change", "work of separation": "an error in a change of 1.04 J/m², against a bar of 0.45 and 0.54 for predicting no change"}}, "known_limit": "Against measurements of liquid metals on crystals with a gap, this method's works of separation did worse than predicting no change. They are those of ideal, clean faces, and can be many times the measured ones, above all on diamond, SiC and nitrides. Our DFT code often warns that a k-mesh, which is shifted off Γ, lacks the crystal's symmetry. For 107 bulk crystals with that warning, the HSE06 gaps were within 0.1 eV of VASP's. Its effect on the slabs is untested.", "warnings": ["Nothing tests whether the two crystals would react, or whether this interface could be grown. Other faces, endings or oxygen contents can give very different values."], "substrate": {"formula": "AgAlSe2", "space_group": "I-42d", "lattice_lengths_A": [5.976, 5.976, 10.875], "face": "(101)", "cells_in_the_ending": 1, "outer_planes_before_relaxing": "Se, Al at 0.5 Å, Se at 1.1 Å, Al at 1.8 Å", "hse06_gap_eV": 2.31, "r2scan_rvv10_gap_without_spin_orbit_coupling_eV": 1.78, "spin_orbit_coupling_included": true, "bare_ionisation_energy_eV": 6.39, "bare_electron_affinity_eV": 4.08}, "film": {"formula": "NbN", "space_group": "Fm-3m", "lattice_lengths_A": [4.404, 4.404, 4.404], "face": "(100)", "cells_in_the_ending": 1, "outer_planes_before_relaxing": "NbN, NbN at 2.2 Å", "note": "The lattice lengths are the unstrained crystal's, and the bare levels the strained film's.", "bare_work_function_eV": 3.21}, "fit": "4 cells of NbN(100) on 1 of AgAlSe₂(101), with [01-1] along [010], in 37.1 Å² and 80 atoms; the film is strained by −0.4% and −4.0% in the plane and +1.0% along its normal", "values": {"electron_barrier_eV": 0.54, "hole_barrier_eV": 1.77, "work_of_separation_J_per_m2": 1.33, "shortest_distance_across_A": 1.86, "interface_dipole_eV": -1.42}, "standard_errors": {}, "definitions": {"electron_barrier_eV": "The substrate's conduction edge less the Fermi level.", "hole_barrier_eV": "The Fermi level less the substrate's valence edge.", "work_of_separation_J_per_m2": "The energy to part the interface into two relaxed slabs, with the film still strained.", "shortest_distance_across_A": "The shortest distance between an atom of the substrate and one of the film.", "interface_dipole_eV": "How far joining raises the film's levels against the substrate's, from where a common vacuum level puts them."}, "search": ["the learned potential PET-MAD, with D3's dispersion, relaxed 32 placings of 2 pairs of endings, and has a work of separation of 1.07 J/m² for this one", "AgAlSe₂ ends, before relaxing and in one cell of its face, in Se, Al at 0.5 Å, Se at 1.1 Å, Al at 1.8 Å", "NbN ends, before relaxing and in one cell of its face, in NbN, NbN at 2.2 Å"], "other_endings": ["in the same DFT with AgAlSe₂ ending in Ag, Se at 0.7 Å, Ag at 1.3 Å, Se at 2.2 Å, which ranks 0.42 J/m² behind: electron barrier 1.15 eV, hole barrier 1.16 eV, dipole −1.80 eV and work of separation 0.91 J/m² (its joined cell's furthest atom, of Ag, moved 1.13 Å)"], "bonding": "shortest distance across 1.86 Å (N–Al, the film's atom first); contacts within 1.17 times their covalent radii and 0.7 Å of both atoms' shortest: N–Al 2.7 per nm² at 1.86 Å, Nb–Se 5.4 per nm² at 2.70–3.02 Å", "structure": {"cell_A": [[5.976, 0.0, 0.0], [2.988, 6.205, 0.0], [0.0, 0.0, 46.08]], "symbols": "Ag Se Ag Se Al Se Al Se Ag Se Ag Se Al Se Al Se Ag Se Ag Se Al Se Al Se Ag Se Ag Se Al Se Al Se Nb N Nb N Nb N Nb N Nb N Nb N Nb N Nb N Nb N Nb N Nb N Nb N Nb N Nb N Nb N Nb N Nb N Nb N Nb N Nb N Nb N Nb N Nb N Nb N", "substrate_atoms": 32, "positions_from_the_learned_potential_A": [[5.74, 1.44, 7.12], [3.87, 2.92, 6.53], [5.64, 4.2, 7.9], [1.63, 0.43, 8.39], [3.07, 2.38, 8.67], [7.71, 4.25, 9.45], [2.99, 6.19, 10.09], [4.47, 1.78, 10.55], [5.98, 3.77, 11.39], [4.26, 5.69, 12.05], [2.99, 1.39, 12.7], [7.47, 3.41, 13.55], [2.99, 5.21, 14.01], [4.7, 0.92, 14.67], [5.98, 2.83, 15.32], [4.48, 4.64, 15.79], [2.99, 0.45, 16.63], [1.28, 2.36, 17.29], [2.99, 4.27, 17.94], [4.48, 0.08, 18.79], [5.98, 1.89, 19.25], [4.7, 3.8, 19.9], [5.98, 5.71, 20.56], [1.49, 1.31, 21.02], [3.08, 3.27, 21.97], [7.26, 5.22, 22.48], [6.23, 0.68, 23.25], [4.67, 2.68, 24.05], [5.97, 4.65, 24.38], [1.79, 0.3, 25.38], [3.12, 2.25, 25.84], [7.89, 4.29, 25.69], [6.36, 2.04, 39.26], [4.86, 0.49, 39.55], [4.86, 0.5, 37.33], [6.35, 2.05, 37.11], [6.35, 2.05, 34.94], [4.86, 0.5, 34.94], [4.89, 0.65, 32.83], [6.35, 2.21, 32.59], [6.38, 2.15, 30.29], [4.86, 0.63, 30.54], [4.86, 0.61, 28.36], [6.33, 2.15, 28.04], [3.37, 2.04, 39.26], [1.88, 0.49, 39.55], [1.87, 0.5, 37.33], [3.36, 2.05, 37.11], [3.36, 2.05, 34.94], [1.87, 0.5, 34.94], [1.82, 0.63, 32.83], [3.35, 2.1, 32.5], [3.33, 2.13, 30.23], [1.86, 0.55, 30.54], [1.82, 0.6, 28.28], [3.39, 2.15, 27.73], [3.37, 5.14, 39.26], [1.88, 3.6, 39.55], [1.87, 3.6, 37.33], [3.36, 5.15, 37.11], [3.36, 5.15, 34.94], [1.87, 3.6, 34.94], [1.93, 3.68, 32.83], [3.35, 5.27, 32.63], [3.3, 5.23, 30.35], [1.87, 3.67, 30.6], [7.78, 3.76, 28.3], [3.37, 5.25, 28.21], [6.36, 5.14, 39.26], [4.86, 3.6, 39.55], [4.86, 3.6, 37.33], [6.35, 5.15, 37.11], [6.35, 5.15, 34.94], [4.86, 3.6, 34.94], [4.79, 3.68, 32.83], [6.35, 5.26, 32.65], [6.41, 5.25, 30.36], [4.86, 3.71, 30.53], [4.88, 3.67, 28.37], [6.31, 5.28, 28.21]], "relaxed_positions_A": [[5.74, 1.44, 7.12], [3.87, 2.92, 6.53], [5.64, 4.2, 7.9], [1.63, 0.43, 8.39], [3.07, 2.38, 8.67], [7.71, 4.25, 9.45], [2.99, 6.19, 10.09], [4.47, 1.78, 10.55], [5.98, 3.77, 11.39], [4.26, 5.69, 12.05], [2.99, 1.39, 12.7], [7.47, 3.41, 13.55], [2.99, 5.21, 14.01], [4.7, 0.92, 14.67], [5.98, 2.83, 15.32], [4.48, 4.64, 15.79], [2.99, 0.45, 16.63], [1.28, 2.36, 17.29], [2.99, 4.27, 17.94], [4.48, 0.08, 18.79], [5.98, 1.89, 19.25], [4.7, 3.8, 19.9], [5.98, 5.71, 20.56], [1.49, 1.31, 21.02], [3.03, 3.33, 21.95], [7.24, 5.24, 22.51], [6.24, 0.68, 23.27], [4.67, 2.72, 23.97], [5.98, 4.65, 24.45], [1.76, 0.28, 25.43], [3.1, 2.26, 25.71], [7.86, 4.3, 25.82], [6.34, 2.13, 39.49], [4.85, 0.58, 39.79], [4.84, 0.59, 37.56], [6.33, 2.14, 37.35], [6.33, 2.14, 35.17], [4.84, 0.59, 35.17], [4.77, 0.62, 33.06], [6.34, 2.09, 32.77], [6.35, 2.13, 30.43], [4.87, 0.65, 30.72], [4.77, 0.67, 28.51], [6.32, 2.12, 28.14], [3.35, 2.13, 39.49], [1.86, 0.58, 39.79], [1.85, 0.59, 37.56], [3.35, 2.14, 37.35], [3.34, 2.14, 35.17], [1.85, 0.59, 35.17], [1.91, 0.59, 33.05], [3.34, 2.17, 32.72], [3.34, 2.13, 30.5], [1.85, 0.54, 30.65], [1.91, 0.67, 28.42], [3.45, 2.14, 27.54], [3.35, 5.23, 39.49], [1.86, 3.68, 39.79], [1.85, 3.69, 37.56], [3.35, 5.24, 37.35], [3.34, 5.24, 35.17], [1.85, 3.69, 35.17], [1.85, 3.65, 33.07], [3.34, 5.26, 32.88], [3.24, 5.2, 30.58], [1.83, 3.61, 30.75], [7.86, 3.62, 28.43], [3.37, 5.3, 28.51], [6.34, 5.23, 39.49], [4.85, 3.68, 39.79], [4.84, 3.69, 37.56], [6.33, 5.24, 37.35], [6.33, 5.24, 35.17], [4.84, 3.69, 35.17], [4.84, 3.65, 33.06], [6.33, 5.19, 32.84], [6.44, 5.25, 30.55], [4.85, 3.72, 30.68], [4.79, 3.57, 28.52], [6.31, 5.17, 28.47]], "largest_force_eV_per_A": 0.078}, "run_times": ["structure search with the learned potential PET-MAD and D3 (80 atoms): 139 s on 16 vCPUs (AMD EPYC).", "r²SCAN+rVV10 potentials and edges of a bulk crystal in our DFT code (8 atoms): 6 s on 16 vCPUs (AMD EPYC).", "HSE06 band edges of a bulk crystal in our DFT code (8 atoms): 9 s on 16 vCPUs (AMD EPYC).", "r²SCAN+rVV10 relaxation of a slab in our DFT code, 5 runs (32 to 80 atoms): 24 to 1,406 s each on 16 vCPUs (AMD EPYC, Intel Xeon).", "r²SCAN+rVV10 single point of a slab in our DFT code, 5 runs (32 to 80 atoms): 38 to 309 s each on 16 vCPUs (AMD EPYC, Intel Xeon)."]}